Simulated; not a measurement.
{"material": "P6₃/mmc Ti₂AlC(0001) on Fm-3m GeTe(111)", "family": "metals on semiconductors and insulators", "design": {"substrate": "GeTe Fm-3m", "film": "Ti2AlC", "fit": 1}, "method": "One abrupt interface between two stoichiometric slabs in vacuum, at 0 K, with the film strained to the substrate. Each crystal was relaxed beforehand in r²SCAN+rVV10 in VASP. The learned potential PET-MAD ranked its faces and endings, and with D3 chose the arrangement, and but for a ferromagnet set the film's thinning and inner displacements and each slab's far face, which DFT holds as they are. r²SCAN+rVV10 in our DFT code (PAW, 480 eV, dipole correction) relaxed up to 6 Å on each side of the interface, and the same atoms of each slab alone, for up to three pairs of endings. The values are those of the pair with the highest work of separation less what its two cuts cost in the potential. Band edges are those of the unstrained bulk crystals in HSE06, plus any spin–orbit shift from r²SCAN in VASP, lined up by the atoms' potentials in each slab's middle, and followed to the interface along any field there.", "check_against_measurements": {"summary": "The barriers were compared with published measurements on 249 pairs, whatever face was measured and with a pair's two barriers related by its measured gap, and were 0.45 eV off for electrons and 0.53 for holes (root mean square), with the largest misses on wide gaps. Their differences between two substrates under one metal beat predicting none, though for electrons only narrowly without the gaps of over 5 eV, but those between two metals on one substrate didn't: they were 0.44 eV off against 0.38, though 70% of those measured at 0.2 eV or more had the right sign. The works were compared with those of 62 pairs, mostly from liquid drops on ceramics or glass and then raised by 28% (the median by which the solid metals' calculated surface energies exceed their liquids' measured surface tensions), and were 0.76 J/m² too high on average, most of all on nitrides, SiC and diamond, and their differences were worse than predicting none (1.04 against 0.54 J/m²). The dipole is unchecked. Where two metals' barriers were calculated to differ by 0.65 eV or more, the measured difference was typically a third of that, so a ranking of metals is the calculation's, and may not hold in real contacts. The 25 electron barriers that were calculated at 0.6 eV or less, with 1.5 eV or more for holes, were 0.5 eV too low on average. About a fifth of the library was added after this comparison: most of its magnets, ordered alloys and semimetals, every crystal of over 24 atoms, and those with Pr, Nd or a noble gas. Eleven electron barriers with those metals, seven of them Cr's, were then 0.77 eV off, or 0.43 without Cr on BN, which was 2.2 eV too low. Three more were stopped unfinished.", "properties": {"electron barrier": {"bar": "missed, with an error in a change of substrate of 0.63 eV, against a bar of 0.40 and 1.31 for predicting no change", "least_change_taken_as_resolved": "0.65 eV"}, "hole barrier": {"bar": "missed, with an error in a change of substrate of 0.80 eV, against a bar of 0.40 and 1.71 for predicting no change", "least_change_taken_as_resolved": "0.8 eV"}}, "failed": {"a barrier's change between two metals on one substrate": "an error of 0.44 eV, against a bar of 0.40 and 0.38 for predicting no change", "work of separation": "an error in a change of 1.04 J/m², against a bar of 0.45 and 0.54 for predicting no change"}}, "known_limit": "Against measurements of liquid metals on crystals with a gap, this method's works of separation did worse than predicting no change. They are those of ideal, clean faces, and can be many times the measured ones, above all on diamond, SiC and nitrides. Our DFT code often warns that a k-mesh, which is shifted off Γ, lacks the crystal's symmetry. For 107 bulk crystals with that warning, the HSE06 gaps were within 0.1 eV of VASP's. Its effect on the slabs is untested.", "warnings": ["GeTe's bare levels, and so the dipole, are those of its partly filled plane, and may be far from a real surface's.", "Spin–orbit coupling may close or invert GeTe's gap, which these edges don't allow for, so they may be out by a few tenths of an eV.", "Nothing tests whether the two crystals would react, or whether this interface could be grown. Other faces, endings or oxygen contents can give very different values."], "caution": "Some of these results are doubtful; see the notes after them.", "substrate": {"formula": "GeTe", "space_group": "Fm-3m", "lattice_lengths_A": [5.945, 5.945, 5.945], "face": "(111)", "cells_in_the_ending": 2, "outer_planes_before_relaxing": "Ge, Te₂ at 1.7 Å", "hse06_gap_eV": 0.28, "spin_orbit_coupling_included": true, "bare_ionisation_energy_eV": 4.43, "bare_electron_affinity_eV": 4.15}, "film": {"formula": "Ti2AlC", "space_group": "P6_3/mmc", "lattice_lengths_A": [3.052, 3.052, 13.682], "face": "(0001)", "cells_in_the_ending": 1, "outer_planes_before_relaxing": "Ti, C at 1.1 Å, Ti at 2.3 Å", "bare_work_function_eV": 4.62}, "fit": "7 cells of Ti₂AlC(0001) on 4 of GeTe(111), with [1-540] along [01-1], in 61.2 Å² and 112 atoms; the film is strained by +4.1% and +4.1% in the plane and −2.1% along its normal", "values": {"electron_barrier_eV": 0.01, "hole_barrier_eV": 0.28, "work_of_separation_J_per_m2": 3.14, "shortest_distance_across_A": 2.69, "interface_dipole_eV": 0.47}, "standard_errors": {"electron_barrier_eV": 0.2, "hole_barrier_eV": 0.2}, "definitions": {"electron_barrier_eV": "The substrate's conduction edge less the Fermi level.", "hole_barrier_eV": "The Fermi level less the substrate's valence edge.", "work_of_separation_J_per_m2": "The energy to part the interface into two relaxed slabs, with the film still strained.", "shortest_distance_across_A": "The shortest distance between an atom of the substrate and one of the film.", "interface_dipole_eV": "How far joining raises the film's levels against the substrate's, from where a common vacuum level puts them.", "standard_errors": "Rough allowances for tied endings, a field in a slab or charge in r²SCAN's bands. They aren't statistical, and leave out the method's own error."}, "search": ["the learned potential PET-MAD, with D3's dispersion, relaxed 32 placings of 2 pairs of endings, and has a work of separation of 3.35 J/m² for this one", "GeTe(111) is made neutral by a partly filled outer plane, and ends, before relaxing and in 2 cells of its face, in Ge, Te₂ at 1.7 Å", "Ti₂AlC ends, before relaxing and in one cell of its face, in Ti, C at 1.1 Å, Ti at 2.3 Å"], "other_endings": [], "bonding": "shortest distance across 2.69 Å (Ti–Ge, the film's atom first); contacts within 1.17 times their covalent radii and 0.7 Å of both atoms' shortest: Ti–Ge 9.8 per nm² at 2.69–2.83 Å, Ti–Te 18.0 per nm² at 2.73–2.99 Å", "structure": {"cell_A": [[4.204, 7.281, 0.0], [-8.407, 0.0, 0.0], [0.0, 0.0, 50.4]], "symbols": "Ge Te Te Ge Ge Te Te Ge Ge Te Te Ge Ge Te Te Ge Ge Te Te Ge Ge Te Te Ge Ge Te Te Ge Ge Te Te Ge Ge Te Te Ge Ge Te Te Ge Ge Te Te Ge Ge Te Te Ge Ge Te Te Ge Ge Te Te Ge Al Ti C Ti Al Ti C Ti Al Ti C Ti Al Ti C Ti Al Ti C Ti Al Ti C Ti Al Ti C Ti Al Ti C Ti Al Ti C Ti Al Ti C Ti Al Ti C Ti Al Ti C Ti Al Ti C Ti Al Ti C Ti", "substrate_atoms": 56, "positions_from_the_learned_potential_A": [[-2.09, 6.06, 7.13], [-4.19, 4.82, 8.5], [-2.1, 1.15, 8.52], [0.01, 0.04, 10.06], [-2.1, 3.71, 10.57], [-2.1, 6.01, 12.12], [-4.2, 2.41, 12.04], [-2.1, 1.21, 13.81], [-0.0, 4.85, 13.81], [-4.2, 7.28, 15.52], [-2.1, 3.64, 15.52], [-4.2, 2.43, 17.24], [-2.1, 6.07, 17.24], [-2.1, 1.21, 18.95], [-0.0, 4.85, 18.95], [-2.1, 3.64, 20.67], [4.2, 7.28, 20.67], [-4.2, 2.43, 22.39], [-2.1, 6.07, 22.39], [-4.2, 4.85, 24.1], [-2.1, 1.21, 24.1], [-2.19, 3.67, 26.01], [-4.19, 7.24, 25.74], [-2.3, 6.17, 27.35], [-4.21, 2.35, 27.45], [-3.7, 4.53, 29.87], [-1.53, 0.43, 30.02], [-0.98, 3.5, 30.14], [2.12, 6.06, 7.13], [0.01, 4.82, 8.5], [-6.3, 1.15, 8.52], [-4.2, 0.04, 10.06], [2.11, 3.71, 10.57], [2.1, 6.01, 12.12], [0.0, 2.41, 12.04], [-6.31, 1.21, 13.81], [-4.2, 4.85, 13.81], [0.0, 7.28, 15.52], [-6.31, 3.64, 15.52], [0.0, 2.43, 17.24], [2.1, 6.07, 17.24], [-6.31, 1.21, 18.95], [-4.2, 4.85, 18.95], [2.1, 3.64, 20.67], [-0.0, 7.28, 20.67], [0.0, 2.43, 22.39], [2.1, 6.07, 22.39], [0.0, 4.85, 24.1], [-6.31, 1.21, 24.1], [-6.06, 3.58, 25.83], [-4.29, 0.04, 25.84], [1.12, 5.08, 27.8], [-0.21, 2.89, 27.87], [-0.41, 6.48, 30.05], [-6.68, 1.59, 29.98], [1.93, 4.51, 30.1], [-6.86, 1.38, 43.27], [-0.26, 1.72, 41.08], [0.94, 3.11, 39.96], [-6.87, 1.38, 38.84], [-0.26, 1.72, 36.63], [-6.87, 1.38, 34.41], [0.95, 3.11, 33.31], [-0.27, 1.73, 32.16], [-1.45, 0.34, 43.27], [-3.27, 0.68, 41.08], [-2.06, 2.07, 39.96], [-1.46, 0.34, 38.84], [-3.26, 0.68, 36.63], [-1.46, 0.33, 34.41], [-2.06, 2.05, 33.3], [-3.26, 0.63, 32.18], [-3.26, 5.54, 43.27], [3.34, 5.89, 41.08], [-3.87, 7.27, 39.96], [-3.27, 5.54, 38.84], [3.34, 5.88, 36.63], [-3.27, 5.56, 34.41], [-3.87, 7.27, 33.25], [3.33, 5.86, 32.15], [-0.25, 6.58, 43.27], [-2.06, 6.93, 41.08], [-5.07, 1.03, 39.96], [-0.26, 6.58, 38.84], [-2.06, 6.92, 36.63], [-0.27, 6.58, 34.42], [-5.07, 1.04, 33.28], [-2.05, 6.97, 32.18], [2.15, 4.5, 43.27], [0.34, 4.85, 41.08], [1.54, 6.23, 39.96], [2.14, 4.5, 38.84], [0.34, 4.84, 36.63], [2.14, 4.51, 34.43], [1.54, 6.23, 33.28], [0.31, 4.82, 32.2], [-3.86, 2.42, 43.27], [-5.67, 2.77, 41.08], [-4.47, 4.15, 39.96], [-3.87, 2.42, 38.84], [-5.67, 2.76, 36.63], [-3.87, 2.4, 34.41], [-4.46, 4.16, 33.33], [-5.68, 2.83, 32.2], [-0.85, 3.46, 43.27], [-2.66, 3.81, 41.08], [-1.46, 5.19, 39.96], [-0.86, 3.46, 38.84], [-2.66, 3.8, 36.63], [-0.85, 3.45, 34.44], [-1.48, 5.2, 33.31], [-2.63, 3.79, 32.27]], "relaxed_positions_A": [[-2.09, 6.06, 7.13], [-4.19, 4.82, 8.5], [-2.1, 1.15, 8.52], [0.01, 0.04, 10.06], [-2.1, 3.71, 10.57], [-2.1, 6.01, 12.12], [-4.2, 2.41, 12.04], [-2.1, 1.21, 13.81], [0.0, 4.85, 13.81], [-4.2, 7.28, 15.52], [-2.1, 3.64, 15.52], [-4.2, 2.43, 17.24], [-2.1, 6.07, 17.24], [-2.1, 1.21, 18.95], [0.0, 4.85, 18.95], [-2.1, 3.64, 20.67], [4.2, 7.28, 20.67], [-4.2, 2.43, 22.39], [-2.1, 6.07, 22.39], [-4.2, 4.85, 24.1], [-2.1, 1.21, 24.1], [-2.15, 3.66, 25.95], [-4.23, 7.22, 25.75], [-2.27, 6.15, 27.3], [-4.19, 2.37, 27.39], [-3.68, 4.55, 29.88], [-1.56, 0.44, 30.06], [-1.0, 3.43, 30.17], [2.12, 6.06, 7.13], [0.01, 4.82, 8.5], [-6.3, 1.15, 8.52], [-4.2, 0.04, 10.06], [2.11, 3.71, 10.57], [2.1, 6.01, 12.12], [0.0, 2.41, 12.04], [-6.31, 1.21, 13.81], [-4.2, 4.85, 13.81], [0.0, 7.28, 15.52], [-6.31, 3.64, 15.52], [0.0, 2.43, 17.24], [2.1, 6.07, 17.24], [-6.31, 1.21, 18.95], [-4.2, 4.85, 18.95], [2.1, 3.64, 20.67], [0.0, 7.28, 20.67], [0.0, 2.43, 22.39], [2.1, 6.07, 22.39], [0.0, 4.85, 24.1], [-6.31, 1.21, 24.1], [-6.09, 3.58, 25.8], [-4.29, 0.01, 25.82], [1.15, 5.11, 27.82], [-0.2, 2.93, 27.89], [-0.42, 6.45, 30.07], [-6.71, 1.61, 29.99], [1.99, 4.56, 30.12], [-6.87, 1.39, 43.3], [-0.28, 1.73, 41.12], [0.92, 3.12, 39.99], [-6.89, 1.38, 38.87], [-0.28, 1.73, 36.66], [-6.88, 1.38, 34.42], [0.94, 3.11, 33.31], [-0.27, 1.71, 32.17], [-1.47, 0.35, 43.3], [-3.28, 0.69, 41.12], [-2.08, 2.08, 39.99], [-1.48, 0.34, 38.87], [-3.28, 0.69, 36.66], [-1.47, 0.34, 34.42], [-2.06, 2.05, 33.32], [-3.27, 0.63, 32.19], [-3.27, 5.55, 43.3], [3.32, 5.89, 41.12], [-3.88, 7.28, 39.99], [-3.28, 5.55, 38.87], [3.32, 5.89, 36.66], [-3.28, 5.55, 34.43], [-3.87, 7.27, 33.27], [3.33, 5.88, 32.17], [-0.27, 6.59, 43.3], [-2.08, 6.93, 41.12], [-5.08, 1.04, 39.99], [-0.28, 6.59, 38.87], [-2.08, 6.93, 36.66], [-0.27, 6.58, 34.43], [-5.09, 1.04, 33.29], [-2.05, 6.96, 32.2], [2.13, 4.51, 43.3], [0.32, 4.85, 41.12], [1.52, 6.24, 39.99], [2.12, 4.51, 38.87], [0.32, 4.85, 36.66], [2.14, 4.51, 34.44], [1.54, 6.24, 33.3], [0.31, 4.83, 32.23], [-3.87, 2.43, 43.3], [-5.68, 2.77, 41.12], [-4.48, 4.16, 39.99], [-3.88, 2.43, 38.87], [-5.68, 2.77, 36.66], [-3.88, 2.4, 34.42], [-4.47, 4.16, 33.33], [-5.68, 2.81, 32.23], [-0.87, 3.47, 43.3], [-2.68, 3.81, 41.12], [-1.48, 5.2, 39.99], [-0.88, 3.47, 38.87], [-2.68, 3.81, 36.66], [-0.85, 3.45, 34.45], [-1.49, 5.19, 33.32], [-2.64, 3.78, 32.28]], "largest_force_eV_per_A": 0.02}, "notes_on_the_results": {"warnings": ["The Fermi level has reached r²SCAN's own conduction band, whose carriers hold it back, so the barriers are less sure. The edges are read just behind the relaxed atoms.", "The interface has rearranged, moving an atom of Te in GeTe by 1.8 Å. The work includes that, and another search could end elsewhere."]}, "run_times": ["structure search with the learned potential PET-MAD and D3 (112 atoms): 160 s on 16 vCPUs (AMD EPYC).", "r²SCAN+rVV10 potentials and edges of a bulk crystal in our DFT code (2 atoms): 3 s on 16 vCPUs (AMD EPYC).", "HSE06 band edges of a bulk crystal in our DFT code (2 atoms): 5 s on 16 vCPUs (AMD EPYC).", "r²SCAN+rVV10 relaxation of a slab in our DFT code, 3 runs (56 to 112 atoms): 36 to 139 s each on 16 vCPUs (AMD EPYC, Intel Xeon).", "r²SCAN+rVV10 single point of a slab in our DFT code (112 atoms): 157 s on 60 vCPUs (AMD EPYC).", "r²SCAN+rVV10 single point of a slab in our DFT code, 2 runs (56 atoms): 111 to 182 s each on 16 vCPUs (AMD EPYC, Intel Xeon)."]}